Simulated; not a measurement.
{"material": "amorphous Si₉₅Ti₅ oxide", "family": "silicate, aluminate and oxynitride glasses", "design": {"Al": 0, "Mg": 0, "Sr": 0, "La": 0, "Y": 0, "Sc": 0, "Ta": 0, "Ti": 5, "nitrogen": 0}, "nominal_atomic_percent": {"Si": 31.67, "Ti": 1.67, "O": 66.67}, "method": "One small cell of this glass, which a learned potential quenched from the melt. r²SCAN in the DFT code relaxed the atoms without spin, in a cell whose volume the potential had set, and HSE06 was run on the result. A gap lies between a cell's highest filled and lowest empty levels at Γ, so tail and defect states count. The formation energy is from the elements' crystals and O₂ and N₂ molecules, with no correction. The quench is many orders of magnitude faster than any real melt's, and the glass has no hydrogen or pores, so a deposited film may be denser or lighter. This composition may crystallise or unmix when it is really melted.", "check_against_measurements": "None of these values has been checked against measurements.", "atoms_in_the_cell": {"O": 54, "Si": 26, "Ti": 1}, "shows_crystalline_order": false, "formation_energy_ev_per_atom": -2.927, "r2scan_gap_ev": 4.681, "hse06_gap_ev": 6.117, "relaxation": {"converged": true, "steps": 7, "energy_change_ev": -0.096, "largest_force_left_ev_per_angstrom": 0.031}, "structure_from_the_learned_potential": {"cubic_cell_side_angstrom": 10.771, "positions_angstrom": {"O": [[3.854, 3.741, 5.2], [1.085, 5.3, 8.408], [2.09, 5.354, 4.189], [7.193, 2.849, 0.167], [5.335, 2.709, 7.192], [8.284, 0.156, 4.339], [3.152, 9.5, 5.69], [9.88, 3.65, 7.593], [10.666, 7.45, 6.861], [0.115, 4.408, 2.647], [3.471, 4.397, 7.832], [7.288, 7.128, 6.379], [2.639, 4.857, 10.489], [8.913, 2.233, 5.674], [7.583, 5.264, 8.263], [1.252, 0.529, 10.186], [7.346, 5.479, 0.019], [2.753, 2.455, 0.412], [6.289, 1.098, 9.031], [5.109, 1.38, 0.863], [5.647, 5.149, 6.523], [1.012, 8.474, 4.658], [3.245, 6.8, 8.966], [4.77, 5.71, 3.918], [10.67, 9.519, 8.796], [4.897, 9.612, 1.69], [7.201, 6.803, 3.756], [2.578, 9.297, 9.285], [10.443, 6.366, 4.366], [4.986, 4.128, 0.232], [9.543, 2.129, 3.106], [9.701, 4.743, 9.873], [6.517, 9.113, 4.813], [2.124, 10.475, 3.442], [6.454, 0.585, 6.204], [9.067, 8.39, 4.938], [8.234, 4.741, 5.808], [1.431, 2.259, 3.249], [3.18, 7.893, 0.688], [5.91, 0.516, 3.42], [0.875, 2.903, 9.309], [0.157, 2.364, 0.931], [4.233, 0.364, 7.485], [0.028, 3.987, 5.232], [5.359, 7.068, 1.854], [1.659, 0.154, 7.521], [2.624, 1.274, 5.45], [3.363, 8.189, 3.307], [8.938, 7.186, 9.386], [7.112, 0.185, 0.818], [0.963, 7.416, 10.056], [6.558, 4.675, 2.269], [0.089, 0.646, 4.831], [3.43, 4.107, 2.353]], "Si": [[0.001, 4.14, 8.816], [9.406, 1.272, 4.482], [6.531, 4.258, 0.69], [2.432, 9.098, 4.266], [3.534, 4.677, 3.89], [3.467, 3.877, 0.738], [1.295, 2.064, 10.609], [2.532, 7.852, 9.998], [6.01, 6.059, 2.954], [7.532, 7.857, 4.951], [10.507, 7.708, 5.255], [0.097, 2.797, 2.462], [1.57, 1.003, 4.242], [6.465, 1.411, 10.644], [5.633, 1.17, 7.501], [5.757, 0.182, 1.817], [9.44, 3.691, 6.065], [1.326, 10.287, 8.954], [0.515, 5.046, 4.095], [6.738, 10.714, 4.729], [2.948, 0.107, 6.553], [4.191, 8.192, 1.899], [4.537, 3.998, 6.663], [7.174, 5.559, 6.746], [8.384, 5.67, 9.592], [2.663, 5.285, 8.907]], "Ti": [[10.531, 7.725, 8.698]]}}, "structure_relaxed_by_dft": {"cubic_cell_side_angstrom": 10.771, "positions_angstrom": {"O": [[3.891, 3.744, 5.191], [1.181, 5.222, 8.298], [2.111, 5.351, 4.242], [7.183, 2.803, 0.18], [5.418, 2.707, 7.135], [8.25, 0.18, 4.284], [3.167, 9.53, 5.7], [9.893, 3.636, 7.613], [10.592, 7.534, 6.917], [0.154, 4.432, 2.682], [3.597, 4.408, 7.843], [7.379, 7.117, 6.331], [2.669, 4.872, 10.457], [8.918, 2.178, 5.734], [7.612, 5.278, 8.244], [1.286, 0.566, 10.252], [7.366, 5.434, 0.005], [2.712, 2.504, 0.494], [6.282, 1.09, 9.008], [5.073, 1.356, 0.83], [5.707, 5.162, 6.463], [1.036, 8.458, 4.713], [3.253, 6.818, 8.936], [4.786, 5.744, 3.942], [10.636, 9.609, 8.906], [4.809, 9.597, 1.609], [7.229, 6.778, 3.717], [2.545, 9.295, 9.372], [10.454, 6.323, 4.488], [4.99, 4.094, 0.205], [9.526, 2.191, 3.163], [9.772, 4.881, 9.812], [6.543, 9.078, 4.757], [2.137, 10.468, 3.46], [6.406, 0.53, 6.164], [9.099, 8.398, 4.869], [8.279, 4.701, 5.805], [1.417, 2.239, 3.249], [3.106, 7.79, 0.704], [5.869, 0.445, 3.371], [0.868, 2.928, 9.356], [0.102, 2.392, 0.965], [4.206, 0.418, 7.503], [0.049, 3.913, 5.227], [5.34, 7.072, 1.855], [1.652, 0.125, 7.566], [2.557, 1.277, 5.485], [3.354, 8.182, 3.317], [8.829, 7.274, 9.421], [7.063, 0.141, 0.784], [0.925, 7.369, 9.949], [6.522, 4.671, 2.245], [0.063, 0.608, 4.791], [3.452, 4.179, 2.349]], "Si": [[0.044, 4.175, 8.793], [9.389, 1.268, 4.492], [6.534, 4.225, 0.674], [2.446, 9.1, 4.289], [3.556, 4.703, 3.902], [3.473, 3.91, 0.739], [1.271, 2.103, 10.668], [2.493, 7.809, 9.986], [6.009, 6.061, 2.936], [7.576, 7.841, 4.897], [10.509, 7.714, 5.301], [0.083, 2.825, 2.499], [1.55, 0.988, 4.246], [6.435, 1.379, 10.628], [5.639, 1.158, 7.475], [5.701, 0.143, 1.767], [9.469, 3.646, 6.083], [1.33, 10.311, 9.028], [0.534, 5.028, 4.148], [6.717, 10.684, 4.682], [2.925, 0.121, 6.575], [4.141, 8.164, 1.884], [4.609, 4.003, 6.637], [7.237, 5.558, 6.713], [8.393, 5.721, 9.579], [2.715, 5.287, 8.87]], "Ti": [[10.414, 7.841, 8.74]]}}, "run_times": ["a learned potential's quench at 7 K/ps in LAMMPS, 4 melts to a run, 4 runs (399 atoms): 3,412 to 3,499 s each on 4 vCPUs (AMD EPYC).", "a learned potential's quench of 6 small cells in LAMMPS (81 atoms): 179 s on 4 vCPUs (AMD EPYC).", "r²SCAN relaxation (81 atoms): 34 s on 16 vCPUs (AMD EPYC).", "r²SCAN single point, 6 runs (81 atoms): 9 to 15 s each on 16 vCPUs (AMD EPYC).", "HSE06 single point, 6 runs (81 atoms): 16 to 50 s each on 16 vCPUs (AMD EPYC).", "r²SCAN relaxation, 5 runs (81 atoms): 27 to 73 s each on 16 vCPUs (AMD EPYC, Intel Xeon)."]}